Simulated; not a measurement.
{"series": "Ordered monolayers: R = phenyl; bare Re(0001); 3.81 molecules per nm²", "what_changes": "the head", "about": "These values are gathered from the members' own records, and the series may have further members that aren't given here. A pair of members is compared in the methods that have both. The methods disagree on it if two put it in opposite orders, each by more than any stated margin, and it's otherwise too close to tell if one is within that margin. Signs are counted likewise. A percentage is null where the mean size is within the margin. Agreement between methods doesn't show that they're right.", "quantities": [{"quantity": "the energy of the equation, per molecule, in eV", "methods_and_checks": ["Plane-wave PAW DFT in VASP 6.6.1, at 0 K with no vibrations. rev-vdW-DF2 relaxed the structures, and r²SCAN+rVV10, optB88-vdW and BEEF-vdW are single points on those. These calculations missed our marks against measured monolayers, as their changes of work function are off by 69 to 87%, mostly too negative, and their energies are unchecked. A second, harder search of 55 random layers found a packing over 0.1 eV lower for 3 of them, by up to 0.3 eV (16%). It moved their changes of work function, which depend strongly on the packing, by about 0.14 eV (12%) on average, and by up to 1.6 eV."], "members": [{"member": "R–COOH → RCOO* + ½ H₂", "note": "A ring has leant over, and binds the metal through its own carbons, so its values are unlike an upright layer's, which in BEEF-vdW is often the lower.", "rev-vdW-DF2": -1.97, "r²SCAN+rVV10": -2.22, "optB88-vdW": -1.97, "BEEF-vdW": -1.16}, {"member": "R–NH₂ → RNH₂*", "note": "Not every molecule has a bond to the face, going by distances. A ring has leant over, and binds the metal through its own carbons, so its values are unlike an upright layer's, which in BEEF-vdW is often the lower.", "rev-vdW-DF2": -1.58, "r²SCAN+rVV10": -1.79, "optB88-vdW": -1.46, "BEEF-vdW": -0.84}, {"member": "R–PO(OH)₂ → RPO₃H* + ½ H₂", "rev-vdW-DF2": -2.58, "r²SCAN+rVV10": -2.85, "optB88-vdW": -2.74, "BEEF-vdW": -2.03}, {"member": "R–SH → RS* + ½ H₂", "note": "A ring has leant over, and binds the metal through its own carbons, so its values are unlike an upright layer's, which in BEEF-vdW is often the lower.", "rev-vdW-DF2": -2.51, "r²SCAN+rVV10": -2.73, "optB88-vdW": -2.37, "BEEF-vdW": -1.74}], "agreement": {"margin": 0.1, "all methods": {"on_each_member's_sign": {"agree": 4, "disagree": 0}, "on_each_pair's_order": {"agree": 5, "disagree": 0, "too_close_to_tell": 1}}, "r²SCAN+rVV10 against rev-vdW-DF2": {"on_each_member's_sign": {"agree": 4, "disagree": 0}, "on_each_pair's_order": {"agree": 5, "disagree": 0, "too_close_to_tell": 1}, "mean_difference": -0.238, "mean_absolute_difference_as_percent_of_the_mean_size": 11.0, "mean_absolute_difference_in_changes_between_members_as_percent_of_their_mean_size": 5.9}, "optB88-vdW against rev-vdW-DF2": {"on_each_member's_sign": {"agree": 4, "disagree": 0}, "on_each_pair's_order": {"agree": 5, "disagree": 0, "too_close_to_tell": 1}, "mean_difference": 0.025, "mean_absolute_difference_as_percent_of_the_mean_size": 4.9, "mean_absolute_difference_in_changes_between_members_as_percent_of_their_mean_size": 28.8}, "BEEF-vdW against rev-vdW-DF2": {"on_each_member's_sign": {"agree": 4, "disagree": 0}, "on_each_pair's_order": {"agree": 5, "disagree": 0, "too_close_to_tell": 1}, "mean_difference": 0.718, "mean_absolute_difference_as_percent_of_the_mean_size": 33.2, "mean_absolute_difference_in_changes_between_members_as_percent_of_their_mean_size": 22.9}}}, {"quantity": "the change of work function, in eV", "methods_and_checks": ["Plane-wave PAW DFT in VASP 6.6.1, at 0 K with no vibrations. rev-vdW-DF2 relaxed the structures, and r²SCAN+rVV10, optB88-vdW and BEEF-vdW are single points on those. These calculations missed our marks against measured monolayers, as their changes of work function are off by 69 to 87%, mostly too negative, and their energies are unchecked. A second, harder search of 55 random layers found a packing over 0.1 eV lower for 3 of them, by up to 0.3 eV (16%). It moved their changes of work function, which depend strongly on the packing, by about 0.14 eV (12%) on average, and by up to 1.6 eV."], "members": [{"member": "R–COOH → RCOO* + ½ H₂", "note": "A ring has leant over, and binds the metal through its own carbons, so its values are unlike an upright layer's, which in BEEF-vdW is often the lower.", "rev-vdW-DF2": -1.51, "r²SCAN+rVV10": -1.58, "optB88-vdW": -1.44, "BEEF-vdW": -1.37}, {"member": "R–NH₂ → RNH₂*", "note": "Not every molecule has a bond to the face, going by distances. A ring has leant over, and binds the metal through its own carbons, so its values are unlike an upright layer's, which in BEEF-vdW is often the lower.", "rev-vdW-DF2": -2.07, "r²SCAN+rVV10": -2.2, "optB88-vdW": -2.03, "BEEF-vdW": -1.96}, {"member": "R–PO(OH)₂ → RPO₃H* + ½ H₂", "rev-vdW-DF2": -2.65, "r²SCAN+rVV10": -2.72, "optB88-vdW": -2.59, "BEEF-vdW": -2.49}, {"member": "R–SH → RS* + ½ H₂", "note": "A ring has leant over, and binds the metal through its own carbons, so its values are unlike an upright layer's, which in BEEF-vdW is often the lower.", "rev-vdW-DF2": -1.66, "r²SCAN+rVV10": -1.73, "optB88-vdW": -1.59, "BEEF-vdW": -1.51}], "agreement": {"margin": 0.3, "all methods": {"on_each_member's_sign": {"agree": 4, "disagree": 0}, "on_each_pair's_order": {"agree": 5, "disagree": 0, "too_close_to_tell": 1}}, "r²SCAN+rVV10 against rev-vdW-DF2": {"on_each_member's_sign": {"agree": 4, "disagree": 0}, "on_each_pair's_order": {"agree": 5, "disagree": 0, "too_close_to_tell": 1}, "mean_difference": -0.085, "mean_absolute_difference_as_percent_of_the_mean_size": 4.3, "mean_absolute_difference_in_changes_between_members_as_percent_of_their_mean_size": 4.7}, "optB88-vdW against rev-vdW-DF2": {"on_each_member's_sign": {"agree": 4, "disagree": 0}, "on_each_pair's_order": {"agree": 5, "disagree": 0, "too_close_to_tell": 1}, "mean_difference": 0.06, "mean_absolute_difference_as_percent_of_the_mean_size": 3.0, "mean_absolute_difference_in_changes_between_members_as_percent_of_their_mean_size": 2.6}, "BEEF-vdW against rev-vdW-DF2": {"on_each_member's_sign": {"agree": 4, "disagree": 0}, "on_each_pair's_order": {"agree": 5, "disagree": 0, "too_close_to_tell": 1}, "mean_difference": 0.14, "mean_absolute_difference_as_percent_of_the_mean_size": 7.1, "mean_absolute_difference_in_changes_between_members_as_percent_of_their_mean_size": 4.2}}}]}